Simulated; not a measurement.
{"material": "Pnma LaYO₃(100) on P31c Ge₃N₄(10-10)", "family": "junctions of semiconductors and insulators", "design": {"substrate": "Ge3N4", "film": "LaYO3", "fit": 1}, "method": "One abrupt interface between two stoichiometric slabs in vacuum, at 0 K, with the film strained to the substrate. Indices are on the axes of each space group's standard setting. Each crystal was relaxed beforehand in r²SCAN+rVV10 in VASP. The learned potential PET-MAD ranked its faces and endings, and with D3 chose the arrangement, and but for magnetic metals and some other magnets set the film's thinning and inner displacements and each slab's far face, which DFT holds as they are. r²SCAN+rVV10 in our DFT code (PAW, 480 eV, dipole correction) relaxed up to 6 Å on each side of the interface, and the same atoms of each slab alone, for up to three pairs of endings. The values are those of the pair with the highest work of separation less the cost of its two cuts, which is the potential's less what the bare slabs gain in DFT. Band edges are those of the unstrained bulk crystals in HSE06, plus any spin–orbit shift from r²SCAN in VASP, lined up by the atoms' potentials in each slab's middle, and followed to the interface along any field there.", "check_against_measurements": {"summary": "The valence offsets were compared with published measurements on 103 pairs, whatever face was measured, and the conduction offsets on 40, many of them derived from measured gaps. They were 0.91 and 0.93 eV off (root mean square). Half of the valence offsets were within 0.38 eV, but 19 missed by over 1 eV, and the worst by 3.9 eV. Sorted afterwards, those with a face that is said to be made neutral by a partly filled plane, or with a warning of a field, did no better than predicting no change, and those with a gap of over 6 eV were about 1.2 eV off. The work and the dipole are unchecked. About a fifth of the library was added after this comparison: most of its magnets, ordered alloys and semimetals, every crystal of over 24 atoms, and those with Pr, Nd or a noble gas.", "properties": {"valence offset": {"bar": "missed, with a mean error in a change of 0.92 eV, against a bar of 0.35 and 1.76 for predicting no change", "least_change_taken_as_resolved": "0.95 eV"}, "conduction offset": {"bar": "missed, with a mean error in a change of 0.70 eV, against a bar of 0.35 and 1.42 for predicting no change", "least_change_taken_as_resolved": "0.95 eV"}}}, "warnings": ["Only those faces of Ge₃N₄ that have small cells were tried, so it may have one of lower energy.", "Nothing tests how far the two crystals would react in time, or whether this interface could be grown. Other faces, endings or oxygen contents can give very different values."], "caution": "Some of these results are doubtful; see the notes after them.", "substrate": {"formula": "Ge3N4", "space_group": "P31c", "lattice_lengths_A": [8.207, 8.207, 5.936], "face": "(10-10)", "cells_in_the_ending": 1, "outer_planes_before_relaxing": "Ge, GeN at 0.7 Å, N₄ at 1.3 Å, Ge at 1.8 Å (the cut goes through a plane of Ge₂, and leaves it partly filled, with Ge)", "on_the_relaxed_bare_face": "each element's outermost atom lies at a depth of 0.0 Å for Ge and 0.1 Å for N", "hse06_gap_eV": 3.82, "r2scan_rvv10_gap_without_spin_orbit_coupling_eV": 2.77, "spin_orbit_coupling_included": true, "bare_ionisation_energy_eV": 6.61, "bare_electron_affinity_eV": 2.78}, "film": {"formula": "LaYO3", "space_group": "Pnma", "lattice_lengths_A": [6.075, 8.487, 5.868], "face": "(100)", "cells_in_the_ending": 1, "outer_planes_before_relaxing": "O₂, LaO at 0.8 Å, Y₂ at 1.2 Å, LaO at 1.5 Å", "on_the_relaxed_bare_face": "each element's outermost atom lies at a depth of 0.0 Å for O, 0.7 Å for La and 0.9 Å for Y", "note": "The lattice lengths are the unstrained crystal's, and the bare levels the strained film's.", "hse06_gap_eV": 6.36, "r2scan_rvv10_gap_without_spin_orbit_coupling_eV": 4.99, "spin_orbit_coupling_included": true, "bare_ionisation_energy_eV": 6.64, "bare_electron_affinity_eV": 0.28}, "fit": "1 cell of LaYO₃(100) on 1 of Ge₃N₄(10-10), with [001] along [0001], in 48.7 Å² and 144 atoms; the film is strained by +1.2% and −3.3% in the plane and +0.9% along its normal", "values": {"valence_offset_eV": -1.27, "conduction_offset_eV": 1.26, "work_of_separation_J_per_m2": 2.27, "shortest_distance_across_A": 1.75, "interface_dipole_eV": -1.24, "alignment": "straddling (type I), with the lower conduction edge in Ge₃N₄ and the higher valence edge in Ge₃N₄"}, "standard_errors": {}, "definitions": {"valence_offset_eV": "The film's valence edge less the substrate's.", "conduction_offset_eV": "The film's conduction edge less the substrate's.", "work_of_separation_J_per_m2": "The energy to part the interface into two relaxed slabs, with the film still strained.", "shortest_distance_across_A": "The shortest distance between an atom of the substrate and one of the film.", "interface_dipole_eV": "How far joining raises the film's levels against the substrate's, from where a common vacuum level puts them."}, "search": ["the learned potential PET-MAD, with D3's dispersion, relaxed 32 placings, and has a work of separation of 2.34 J/m² for this one", "Ge₃N₄ ends, before relaxing and in one cell of its face, in Ge, GeN at 0.7 Å, N₄ at 1.3 Å, Ge at 1.8 Å (the cut goes through a plane of Ge₂, and leaves it partly filled, with Ge)", "LaYO₃ ends, before relaxing and in one cell of its face, in O₂, LaO at 0.8 Å, Y₂ at 1.2 Å, LaO at 1.5 Å"], "other_endings": [], "bonding": "shortest distance across 1.75 Å (O–Ge, the film's atom first); contacts within 1.17 times their covalent radii and 0.7 Å of both atoms' shortest: O–Ge 4.1 per nm² at 1.75–1.84 Å, Y–N 4.1 per nm² at 2.30–2.65 Å, La–N 4.1 per nm² at 2.86–2.94 Å", "structure": {"cell_A": [[5.936, 0.0, 0.0], [0.0, 8.207, 0.0], [0.0, 0.0, 51.84]], "symbols": "Ge Ge N N N N N Ge Ge Ge Ge N N N N N N Ge Ge Ge Ge N N N N N Ge Ge Ge Ge N N N N N Ge Ge Ge Ge N N N N N N Ge Ge Ge Ge N N N N N Ge Ge Ge Ge N N N N N Ge Ge Ge Ge N N N N N N Ge Ge Ge Ge N N N N N Ge Ge O O O La Y Y La O O O O O O La Y Y La O O O O O O La Y Y La O O O O O O La Y Y La O O O O O O La Y Y La O O O O O O La Y Y La O O O", "substrate_atoms": 84, "positions_from_the_learned_potential_A": [[5.86, 0.8, 6.63], [2.75, 2.47, 7.32], [1.71, 1.06, 6.77], [4.51, 1.73, 7.26], [2.25, 4.08, 6.98], [0.11, 7.28, 7.21], [3.15, 6.63, 7.6], [1.81, 7.74, 7.87], [4.75, 6.83, 8.43], [4.68, 1.7, 9.17], [2.81, 4.95, 8.44], [4.6, 5.16, 9.16], [3.07, 2.53, 9.27], [1.7, 0.0, 9.64], [4.73, 8.18, 9.68], [0.21, 2.6, 9.68], [1.56, 5.28, 9.82], [5.91, 4.37, 10.16], [1.73, 1.73, 10.22], [1.75, 6.82, 10.8], [4.73, 7.85, 11.45], [0.26, 6.89, 11.87], [3.23, 6.92, 11.88], [5.56, 4.1, 11.98], [1.62, 1.78, 12.05], [4.58, 1.23, 12.37], [5.93, 2.44, 12.66], [5.93, 5.53, 13.08], [2.97, 1.42, 13.25], [2.97, 6.54, 13.67], [1.62, 5.33, 13.96], [4.58, 5.88, 14.28], [2.6, 8.21, 14.35], [0.26, 2.81, 14.45], [3.23, 2.78, 14.46], [1.76, 3.77, 14.92], [4.73, 2.71, 15.53], [4.73, 5.83, 16.11], [2.97, 0.25, 16.13], [4.58, 1.1, 16.4], [3.23, 6.72, 16.7], [1.77, 4.1, 16.72], [4.73, 4.1, 16.72], [0.26, 6.72, 16.74], [1.62, 1.1, 17.04], [5.93, 0.25, 17.3], [1.76, 5.83, 17.33], [1.76, 2.71, 17.91], [4.73, 3.77, 18.52], [0.26, 2.78, 18.97], [3.23, 2.81, 18.99], [5.56, 0.0, 19.09], [1.62, 5.88, 19.16], [4.58, 5.33, 19.48], [5.93, 6.54, 19.77], [5.93, 1.42, 20.19], [2.97, 5.53, 20.35], [2.97, 2.44, 20.78], [1.62, 1.23, 21.07], [4.58, 1.78, 21.39], [2.6, 4.1, 21.46], [0.26, 6.92, 21.55], [3.23, 6.89, 21.57], [1.76, 7.86, 22.02], [4.73, 6.85, 22.63], [4.72, 1.75, 23.2], [2.98, 4.39, 23.24], [4.57, 5.28, 23.57], [3.23, 2.64, 23.78], [1.74, 8.21, 23.81], [4.76, 0.02, 23.84], [0.23, 2.71, 23.74], [1.66, 5.23, 24.23], [5.93, 4.41, 24.46], [1.7, 1.77, 24.23], [1.76, 6.85, 25.11], [4.91, 7.76, 25.62], [0.39, 6.93, 26.34], [3.16, 7.32, 26.24], [5.49, 4.14, 26.19], [1.61, 1.9, 26.07], [4.72, 1.15, 26.61], [5.93, 2.51, 26.69], [2.91, 0.92, 26.78], [5.68, 4.92, 45.21], [5.68, 0.54, 45.21], [2.62, 6.84, 44.83], [4.94, 2.73, 44.57], [1.75, 0.58, 44.33], [1.75, 4.89, 44.33], [4.8, 6.84, 44.23], [1.27, 2.73, 44.11], [3.63, 4.22, 43.18], [3.63, 1.26, 43.18], [0.84, 5.29, 42.43], [0.84, 0.18, 42.43], [4.08, 6.84, 41.77], [2.04, 2.74, 41.68], [4.86, 0.67, 41.35], [4.87, 4.8, 41.35], [1.86, 6.84, 40.97], [5.65, 2.74, 41.01], [3.07, 4.22, 40.14], [3.06, 1.25, 40.14], [0.1, 5.35, 39.45], [0.09, 0.12, 39.44], [2.73, 6.84, 38.65], [4.81, 2.74, 38.58], [1.92, 0.68, 38.26], [1.92, 4.79, 38.26], [4.97, 6.84, 37.95], [1.12, 2.74, 37.88], [3.75, 4.23, 37.08], [3.75, 1.24, 37.08], [0.78, 5.35, 36.39], [0.79, 0.12, 36.38], [4.09, 6.84, 35.58], [2.0, 2.74, 35.51], [4.89, 0.68, 35.2], [4.89, 4.79, 35.2], [1.84, 6.84, 34.89], [5.69, 2.74, 34.81], [3.07, 4.22, 34.01], [3.06, 1.25, 34.01], [0.1, 5.35, 33.32], [0.09, 0.12, 33.32], [2.75, 6.86, 32.47], [4.83, 2.79, 32.48], [1.9, 0.68, 32.12], [1.94, 4.83, 32.19], [5.0, 6.69, 31.68], [1.15, 2.76, 31.77], [3.8, 4.35, 31.06], [3.81, 1.33, 30.96], [0.8, 5.21, 30.08], [0.69, 8.18, 30.35], [4.34, 6.88, 29.23], [2.17, 3.06, 29.56], [4.96, 0.77, 29.2], [5.05, 5.01, 28.26], [2.04, 6.72, 28.77], [5.89, 2.75, 28.5], [2.97, 4.63, 28.2], [2.69, 0.93, 28.51]], "relaxed_positions_A": [[5.86, 0.8, 6.63], [2.75, 2.47, 7.32], [1.71, 1.06, 6.77], [4.51, 1.73, 7.26], [2.25, 4.08, 6.98], [0.11, 7.28, 7.21], [3.15, 6.63, 7.6], [1.81, 7.74, 7.87], [4.75, 6.83, 8.43], [4.68, 1.7, 9.17], [2.81, 4.95, 8.44], [4.6, 5.16, 9.16], [3.07, 2.53, 9.27], [1.7, 0.0, 9.64], [4.73, 8.18, 9.68], [0.21, 2.6, 9.68], [1.56, 5.28, 9.82], [5.91, 4.37, 10.16], [1.73, 1.73, 10.22], [1.75, 6.82, 10.8], [4.73, 7.85, 11.45], [0.26, 6.89, 11.87], [3.23, 6.92, 11.88], [5.56, 4.1, 11.98], [1.62, 1.78, 12.05], [4.58, 1.23, 12.37], [5.93, 2.44, 12.66], [5.93, 5.53, 13.08], [2.97, 1.42, 13.25], [2.97, 6.54, 13.67], [1.62, 5.33, 13.96], [4.58, 5.88, 14.28], [2.6, 8.21, 14.35], [0.26, 2.81, 14.45], [3.23, 2.78, 14.46], [1.76, 3.77, 14.92], [4.73, 2.71, 15.53], [4.73, 5.83, 16.11], [2.97, 0.25, 16.13], [4.58, 1.1, 16.4], [3.23, 6.72, 16.7], [1.77, 4.1, 16.72], [4.73, 4.1, 16.72], [0.26, 6.72, 16.74], [1.62, 1.1, 17.04], [5.93, 0.25, 17.3], [1.76, 5.83, 17.33], [1.76, 2.71, 17.91], [4.73, 3.77, 18.52], [0.26, 2.78, 18.97], [3.23, 2.81, 18.99], [5.56, 0.0, 19.09], [1.62, 5.88, 19.16], [4.58, 5.33, 19.48], [5.93, 6.54, 19.77], [5.93, 1.42, 20.19], [2.97, 5.53, 20.35], [2.97, 2.44, 20.78], [1.62, 1.23, 21.07], [4.58, 1.78, 21.39], [2.6, 4.1, 21.46], [0.26, 6.92, 21.55], [3.23, 6.89, 21.57], [1.76, 7.86, 22.02], [4.73, 6.85, 22.63], [4.72, 1.75, 23.21], [2.97, 4.4, 23.25], [4.57, 5.29, 23.58], [3.22, 2.64, 23.78], [1.76, 8.21, 23.81], [4.79, 0.02, 23.84], [0.24, 2.72, 23.74], [1.64, 5.25, 24.22], [5.93, 4.42, 24.48], [1.7, 1.78, 24.24], [1.77, 6.85, 25.13], [4.92, 7.77, 25.64], [0.4, 6.94, 26.36], [3.17, 7.33, 26.24], [5.5, 4.16, 26.21], [1.6, 1.89, 26.08], [4.72, 1.15, 26.61], [5.92, 2.52, 26.7], [2.91, 0.92, 26.79], [5.68, 4.92, 45.24], [5.68, 0.54, 45.24], [2.63, 6.83, 44.85], [4.95, 2.73, 44.6], [1.75, 0.57, 44.35], [1.75, 4.88, 44.35], [4.8, 6.83, 44.26], [1.27, 2.73, 44.13], [3.63, 4.21, 43.21], [3.63, 1.25, 43.21], [0.85, 5.28, 42.46], [0.85, 0.17, 42.46], [4.08, 6.83, 41.8], [2.04, 2.73, 41.71], [4.87, 0.67, 41.37], [4.87, 4.79, 41.38], [1.86, 6.83, 41.0], [5.66, 2.73, 41.04], [3.07, 4.22, 40.17], [3.07, 1.24, 40.17], [0.1, 5.35, 39.48], [0.1, 0.12, 39.47], [2.73, 6.83, 38.67], [4.82, 2.73, 38.6], [1.93, 0.68, 38.29], [1.93, 4.78, 38.29], [4.97, 6.83, 37.98], [1.12, 2.73, 37.91], [3.75, 4.22, 37.11], [3.75, 1.24, 37.1], [0.78, 5.35, 36.41], [0.79, 0.12, 36.41], [4.09, 6.83, 35.61], [2.0, 2.73, 35.54], [4.89, 0.68, 35.22], [4.9, 4.78, 35.23], [1.85, 6.83, 34.91], [5.7, 2.73, 34.84], [3.07, 4.22, 34.04], [3.07, 1.24, 34.04], [0.1, 5.35, 33.35], [0.1, 0.12, 33.34], [2.74, 6.85, 32.47], [4.82, 2.78, 32.5], [1.9, 0.67, 32.15], [1.94, 4.82, 32.21], [5.0, 6.7, 31.71], [1.15, 2.75, 31.8], [3.79, 4.34, 31.07], [3.81, 1.29, 30.99], [0.8, 5.19, 30.11], [0.69, 8.19, 30.37], [4.34, 6.87, 29.24], [2.15, 3.05, 29.59], [4.95, 0.76, 29.22], [5.04, 4.99, 28.31], [2.04, 6.71, 28.79], [5.87, 2.74, 28.52], [2.97, 4.61, 28.22], [2.69, 0.93, 28.53]], "largest_force_eV_per_A": 0.02}, "notes_on_the_results": {"warnings": ["Alone, the slab of Ge₃N₄ has states deep in its gap, as a face that isn't fully reconstructed does. Its bare levels, the dipole and the work may therefore be far from a real surface's, and so may the line-up where the crystals hardly bond."]}, "run_times": ["structure search with the learned potential PET-MAD and D3 (144 atoms): 536 s on 16 vCPUs (AMD EPYC).", "r²SCAN+rVV10 potentials and edges of a bulk crystal in our DFT code, 2 runs (20 to 28 atoms): 8 to 26 s each on 16 vCPUs (AMD EPYC).", "HSE06 band edges of a bulk crystal in our DFT code, 2 runs (20 to 28 atoms): 16 to 29 s each on 60 vCPUs (AMD EPYC).", "r²SCAN+rVV10 relaxation of a slab in our DFT code, 3 runs (60 to 144 atoms): 80 to 388 s each on 16 vCPUs (AMD EPYC).", "r²SCAN+rVV10 single point of a slab in our DFT code, 3 runs (60 to 144 atoms): 28 to 213 s each on 16 vCPUs (AMD EPYC, Intel Xeon)."]}